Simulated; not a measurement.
{"title": "Ordered monolayers of R–PO(OH)₂ (R = 1H,1H,2H,2H-perfluorohexyl) on bare Ir(111)", "method": "Plane-wave PAW DFT in VASP 6.6.1, at 0 K with no vibrations. rev-vdW-DF2 relaxed the structures, and r²SCAN+rVV10, optB88-vdW and BEEF-vdW are single points on those. The three vdW-DFs use VASP's recommended PAW datasets at 500 eV, and r²SCAN+rVV10 harder ones at 600 eV. The single points have real-space projectors, a dipole correction and on a metal a finer mesh of k-points than the relaxations. Smearing is Gaussian, of 0.15 eV on a metal and otherwise 0.03, and energies are extrapolated to none. At each density, rigid molecules with extended chains were packed from random starts, the learned potential PET-MAD-S with D3 relaxed and varied the best of those, and DFT relaxed the lowest few. The free molecule is the lowest of up to four conformers, with its chain extended. A second search on the potential began from the lowest arrangements of the heads and their protons that it had found with ethyl tails.", "known_errors": "This kind of calculation missed our marks against measured monolayers, each of which was compared at its measured density, or else at the one with the lowest energy per molecule. For 33 layers the change of work function was off by 0.5 to 0.6 eV (69 to 87%, by the functional), mostly too negative, which is about as poor as guessing one value. Only 8 of those were measured from a clean face, and there rev-vdW-DF2 was off by 0.4 eV (56%). The tilts of 22 were off by 23° (109%), mostly too large. The thicknesses of 13 were off by 18%, and the densities of 18 by 19%, both mostly too small. The energies are unchecked. A second, harder search of 55 random layers found a packing over 0.1 eV lower for 3 of them, by up to 0.3 eV (16%). It moved their changes of work function, which depend strongly on the packing, by about 0.14 eV (12%) on average, and by up to 1.6 eV. Finer k-points moved 16 layers' energies by at most 0.02 eV (0.3% on average). The layer is a perfect crystal with at most three molecules in its cell, on a flat face. So small a cell can space the heads unevenly, which overstates a layer's crowding. A real layer has disordered chains, domains and pinholes, and may rebuild the face, as thiolates do on Cu, Ag and Au by binding adatoms. The search started from the stated form of the head, with acidic protons free to move, so another form may be lower. No barrier to forming the layer, or to its falling apart, was calculated. The energies leave out the entropy that a gas loses on binding, and any solvent, so they don't by themselves say which density forms. ", "face": {"name": "bare Ir(111)", "made": "The slab was cut from the bulk crystal, with 4 atomic layers. The lowest 2 are held at the bulk's places. It keeps the lattice constants of r²SCAN+rVV10, and was relaxed again in each layer's own cell."}, "molecule": {"formula": "C₆H₆F₉O₃P", "smiles": "OP(=O)(O)CCC(F)(F)C(F)(F)C(F)(F)C(F)(F)F", "R": "1H,1H,2H,2H-perfluorohexyl"}, "equation": "R–PO(OH)₂ → RPO₃H* + ½ H₂", "notation": "* marks what is on the face, and a negative energy is downhill from the clean face and the gas. A tilt is from the face's normal, and the thickness runs from the clean face's highest atom to each molecule's highest, both other than H, and is averaged over the cell's molecules. The change of work function is that of the vacuum level over the face, against that under the slab.", "layers": [{"molecules_per_nm²": 3.14, "area_per_molecule_Å²": 31.8, "molecules_in_the_cell": 2, "k_points": "5×6", "energy_of_the_equation_per_molecule_eV": {"rev-vdW-DF2": -1.68, "r²SCAN+rVV10": -2.07, "optB88-vdW": -2.04}, "energy_per_area_in_rev-vdW-DF2_eV_per_nm²": -5.3, "change_of_work_function_eV": {"rev-vdW-DF2": -0.35, "r²SCAN+rVV10": -0.31, "optB88-vdW": -0.29, "BEEF-vdW": -0.18}, "work_function_of_the_clean_slab_eV": {"rev-vdW-DF2": 5.79, "r²SCAN+rVV10": 5.65, "optB88-vdW": 5.77, "BEEF-vdW": 5.72}, "tilt_of_each_tail_degrees": [51, 51], "thickness_Å": 9.5, "gauche_bonds_within_the_cell's_tails": 0, "each_molecule's_bonds_to_the_face_Å": ["O–Ir 2.14, O–Ir 2.17", "O–Ir 2.15, O–Ir 2.17"], "packings_relaxed_with_the_potential": 239, "DFT's_other_packings_above_it_eV_per_molecule": [0.15, 0.23]}, {"molecules_per_nm²": 2.62, "area_per_molecule_Å²": 38.2, "molecules_in_the_cell": 1, "k_points": "6×8", "energy_of_the_equation_per_molecule_eV": {"rev-vdW-DF2": -1.53, "r²SCAN+rVV10": -1.82, "optB88-vdW": -1.85}, "energy_per_area_in_rev-vdW-DF2_eV_per_nm²": -4.0, "change_of_work_function_eV": {"rev-vdW-DF2": 0.06, "r²SCAN+rVV10": 0.11, "optB88-vdW": 0.11, "BEEF-vdW": 0.2}, "work_function_of_the_clean_slab_eV": {"rev-vdW-DF2": 5.79, "r²SCAN+rVV10": 5.65, "optB88-vdW": 5.77, "BEEF-vdW": 5.72}, "tilt_of_each_tail_degrees": [57], "thickness_Å": 8.9, "gauche_bonds_within_the_cell's_tails": 0, "each_molecule's_bonds_to_the_face_Å": ["O–Ir 2.12, O–Ir 2.12"], "packings_relaxed_with_the_potential": 239, "DFT's_other_packings_above_it_eV_per_molecule": [0.16, 0.17]}, {"molecules_per_nm²": 2.24, "area_per_molecule_Å²": 44.6, "molecules_in_the_cell": 1, "k_points": "7×7", "energy_of_the_equation_per_molecule_eV": {"rev-vdW-DF2": -1.41, "r²SCAN+rVV10": -1.73, "optB88-vdW": -1.71}, "energy_per_area_in_rev-vdW-DF2_eV_per_nm²": -3.2, "change_of_work_function_eV": {"rev-vdW-DF2": -0.9, "r²SCAN+rVV10": -0.86, "optB88-vdW": -0.86, "BEEF-vdW": -0.76}, "work_function_of_the_clean_slab_eV": {"rev-vdW-DF2": 5.79, "r²SCAN+rVV10": 5.64, "optB88-vdW": 5.78, "BEEF-vdW": 5.72}, "tilt_of_each_tail_degrees": [55], "thickness_Å": 8.5, "gauche_bonds_within_the_cell's_tails": 0, "each_molecule's_bonds_to_the_face_Å": ["O–Ir 2.12, O–Ir 2.12"], "packings_relaxed_with_the_potential": 229, "DFT's_other_packings_above_it_eV_per_molecule": [0.0, 0.07, 0.2]}], "between_the_densities": {"molecules_per_nm²_with_the_lowest_energy_per_molecule": {"rev-vdW-DF2": 3.14, "r²SCAN+rVV10": 3.14, "optB88-vdW": 3.14, "BEEF-vdW": 3.14}, "one_density_is_within_0.05_eV_of_the_lowest_in_every_method": true, "energy_of_each_added_molecule_eV": {"from 2.24 to 2.62 per nm²": {"rev-vdW-DF2": -2.2, "r²SCAN+rVV10": -2.3, "optB88-vdW": -2.7, "BEEF-vdW": -2.2}, "from 2.62 to 3.14 per nm²": {"rev-vdW-DF2": -2.5, "r²SCAN+rVV10": -3.3, "optB88-vdW": -3.0, "BEEF-vdW": -1.4}}, "note": "An added molecule's energy is a small difference between two layers, which magnifies their errors several times."}, "structure_of_one_layer": {"molecules_per_nm²": 3.14, "cell_Å": [[-8.133, -4.695, 0.0], [1.355, -7.043, 0.0], [0.0, 0.0, 36.0]], "atoms_Å": ["Ir 0.00 -3.13 1.00 held", "Ir -6.78 -8.61 3.21 held", "Ir -5.43 -9.38 5.43", "Ir -5.42 -3.13 7.60", "Ir -1.36 -0.78 1.00 held", "Ir 0.00 -1.57 3.21 held", "Ir -6.78 -7.06 5.46", "Ir -5.42 -7.85 7.67", "Ir -6.78 -5.48 1.00 held", "Ir -5.42 -6.26 3.21 held", "Ir -4.07 -7.04 5.44", "Ir -2.70 -7.86 7.60", "Ir -6.78 -10.17 1.00 held", "Ir -6.78 -3.91 3.21 held", "Ir -5.42 -4.71 5.42", "Ir -4.09 -5.46 7.67", "Ir -4.07 -5.48 1.00 held", "Ir -2.71 -6.26 3.21 held", "Ir -1.36 -7.04 5.42", "Ir -1.36 -0.78 7.60", "Ir -5.42 -3.13 1.00 held", "Ir -4.07 -3.91 3.21 held", "Ir -2.71 -4.71 5.46", "Ir -1.36 -5.50 7.67", "Ir -5.42 -7.83 1.00 held", "Ir -4.07 -8.61 3.21 held", "Ir -2.71 -9.39 5.40", "Ir -2.74 -3.11 7.60", "Ir -2.71 -3.13 1.00 held", "Ir -1.36 -3.91 3.21 held", "Ir -0.01 -4.69 5.44", "Ir -6.76 -10.21 7.60", "Ir -2.71 -7.83 1.00 held", "Ir -2.71 -1.57 3.21 held", "Ir -1.35 -2.36 5.42", "Ir -0.02 -3.11 7.67", "Ir -1.36 -5.48 1.00 held", "Ir 0.00 -6.26 3.21 held", "Ir 1.36 -7.05 5.40", "Ir -6.81 -5.45 7.60", "O -1.25 -5.51 9.84", "P -0.29 -4.47 10.49", "O -0.24 -3.10 9.80", "O 1.17 -5.10 10.56", "C -0.87 -4.23 12.17", "C -2.09 -3.31 12.26", "C -2.58 -3.29 13.69", "F -3.06 -4.54 14.03", "F -1.54 -3.02 14.55", "C -3.71 -2.26 14.01", "F -3.36 -1.03 13.52", "F -4.83 -2.67 13.32", "C -4.07 -2.11 15.53", "F -4.41 -3.32 16.03", "F -2.98 -1.65 16.21", "C -5.22 -1.10 15.85", "F -5.56 -1.23 17.15", "F -4.82 0.17 15.62", "F -6.32 -1.35 15.09", "H 1.88 -4.41 10.37", "H -1.09 -5.23 12.58", "H -0.03 -3.82 12.76", "H -1.83 -2.28 11.94", "H -2.92 -3.65 11.61", "O -5.31 -7.85 9.84", "P -4.36 -6.82 10.49", "O -4.31 -5.45 9.80", "O -2.90 -7.45 10.56", "C -4.94 -6.58 12.17", "C -6.16 -5.65 12.26", "C -6.65 -5.63 13.69", "F -7.13 -6.89 14.03", "F -5.61 -5.37 14.55", "C -7.78 -4.61 14.01", "F -7.43 -3.38 13.52", "F -8.90 -5.02 13.32", "C -8.13 -4.45 15.53", "F -8.48 -5.67 16.03", "F -7.04 -3.99 16.21", "C -9.29 -3.45 15.85", "F -9.62 -3.57 17.15", "F -8.89 -2.18 15.62", "F -10.38 -3.69 15.10", "H -2.18 -6.76 10.37", "H -5.16 -7.58 12.58", "H -4.10 -6.18 12.76", "H -5.89 -4.63 11.94", "H -6.99 -6.00 11.61"]}, "run_times": ["rev-vdW-DF2 relaxation of a molecule in VASP, with the learned potential PET-MAD-S choosing the steps, 4 runs (25 atoms): 534 to 1,368 s each on 32 vCPUs (AMD EPYC, Intel Xeon).", "single points of a molecule in VASP, in rev-vdW-DF2, optB88-vdW, BEEF-vdW (25 atoms): 725 s on 32 vCPUs (AMD EPYC).", "single points of a molecule in VASP, in r²SCAN+rVV10 (25 atoms): 370 s on 32 vCPUs (AMD EPYC).", "rev-vdW-DF2 relaxation of a molecule in VASP, with the learned potential PET-MAD-S choosing the steps (2 atoms): 160 s on 8 vCPUs (AMD EPYC).", "single points of a molecule in VASP, in rev-vdW-DF2, optB88-vdW, BEEF-vdW (2 atoms): 206 s on 8 vCPUs (AMD EPYC).", "single points of a molecule in VASP, in r²SCAN+rVV10 (2 atoms): 183 s on 8 vCPUs (AMD EPYC).", "search over packings with the learned potential PET-MAD-S and D3, 6 runs (64 to 88 atoms): 337 to 642 s each on 32 vCPUs (AMD EPYC, Intel Xeon).", "rev-vdW-DF2 relaxation in VASP, with the learned potential PET-MAD-S choosing the steps, 8 runs (52 to 88 atoms): 1,620 to 6,618 s each on 32 vCPUs (AMD EPYC, Intel Xeon).", "rev-vdW-DF2 relaxation in VASP, with the learned potential PET-MAD-S choosing the steps, 10 runs (24 to 48 atoms): 729 to 3,461 s each on 16 vCPUs (AMD EPYC, Intel Xeon).", "single points in VASP, in rev-vdW-DF2, optB88-vdW, BEEF-vdW, 2 runs (52 to 88 atoms): 3,049 to 4,159 s each on 32 vCPUs (AMD EPYC).", "single points in VASP, in r²SCAN+rVV10, 6 runs (24 to 88 atoms): 3,599 to 13,584 s each on 32 vCPUs (AMD EPYC, Intel Xeon).", "single points in VASP, in rev-vdW-DF2, with spin, 2 runs (52 to 88 atoms): 895 to 1,679 s each on 32 vCPUs (AMD EPYC, Intel Xeon).", "single points in VASP, in rev-vdW-DF2, optB88-vdW, BEEF-vdW, 4 runs (24 to 48 atoms): 1,918 to 4,821 s each on 16 vCPUs (AMD EPYC).", "search over packings with the learned potential PET-MAD-S and D3, 12 runs (36 to 52 atoms): 202 to 640 s each on 16 vCPUs (AMD EPYC, Intel Xeon).", "single points in VASP, in rev-vdW-DF2, with spin (48 atoms): 1,148 s on 16 vCPUs (AMD EPYC)."]}